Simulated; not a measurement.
{"reaction": "SiH3N(CH3)2 + CH3OH → SiH2(N(CH3)2)(OCH3) + H2", "what": "Protolysis in the gas: the CH3O of CH3OH takes the place of H on Si, and that leaves with its H.", "about": "One reaction of two uncharged molecules in the gas. The first is a precursor for atomic layer or chemical vapour deposition, a fragment of one or the product of its earlier exchanges, and the other a co-reactant, etchant, by-product or radical that it may meet. Such reactions run where doses overlap, and are only analogues of those on a surface. The reaction was listed by rule, so the same pair may react faster in another way, and its molecules may never have been made. Each is taken as a monomer, though some, such as BH3 and many of Al's, dimerise. Formulas show which atoms are joined, and no multiple bonds.", "method": {"program": "PySCF 2.15.1, in Gaussian basis sets with density fitting. Elements beyond Kr have scalar-relativistic core potentials, and lighter ones no relativity.", "search": "The learned potential OrbMol-v2 searched each molecule's shapes, conformers and spins. It sought the path from random guesses with the bonds half made, and by drawing the free molecules together, and followed each saddle down on both sides. Isomers of one complex are taken to interconvert freely.", "structures": "The lowest few forms of each molecule and the lowest path's saddles were relaxed in ωB97X-D3(BJ), in def2-TZVP with def2-SVP on C and H. So were that path's intermediates, and the reactants' complex and the deepest one where the potential binds them by over 34 kJ/mol, in one whole spin. That functional also gave the harmonic vibrations (by finite differences), the dipoles, the Mayer bond orders and the Hirshfeld charges, whose free atoms are spherical, spin-restricted Hartree–Fock ones.", "energies": "Single points on those structures in def2-TZVPD, with no counterpoise correction. ωB97M-V is the main method, and each molecule has the spin that is lowest in it. Open shells are unrestricted, and so is a singlet saddle, pair's complex or molecule with a partly filled d shell, where ωB97X-D3(BJ) finds that lower. Those states were tested for stability only in that functional, from which the others start. The d⁰ molecules of Cr, Ru and Os were tested too, unless a doubt says otherwise, but are taken as open shells only where all four functionals prefer that by 8 kJ/mol or more, since exact exchange favours it. Other singlet molecules are restricted and untested. r²SCAN has no exact exchange, and usually puts barriers too low. Spin–orbit coupling is left out, but for the levels of free O, OH and halogen atoms, which are from separate first-order PBE0 runs in our DFT code.", "CCSD(T)": "On restricted Hartree–Fock orbitals with a frozen core, in def2-TZVPP, plus MP2's change on going to def2-QZVPP. It isn't extrapolated to a complete basis. Transition metals' outer s and p shells, and the d shells of Ga to Br and In to I, are correlated in these valence bases with no counterpoise correction, which overbinds their saddles and complexes (by up to 26 kJ/mol, or 39%, in a few tests in MP2).", "thermal_terms": "Ideal gases at 1 bar, of rigid rotors with unscaled harmonic vibrations, each in one conformer. The entropy of modes under about 100 cm⁻¹ is damped by Grimme's formula. All the methods share these terms.", "rates": "Transition-state theory from the free reactants over each saddle, with Eckart's tunnelling. That is in series with their meeting, as hard spheres 5 Å across, and with the products' parting, by detailed balance with such a meeting (or for a single product, with its falling apart at kT/h). They're forward rates, in the limit of high pressure, with any complex in a steady state. An error of 10 kJ/mol changes one eightfold at 300 °C. The shared entropies' error can be tenfold too, and isn't in the spread."}, "known_errors": ["Against measurements on small molecules, ωB97M-V missed three of our five marks. Its reaction enthalpies are off by 7 kJ/mol on average (8%) in 27 cases with no transition metal, which passed, and by 20 (24%) in 14 with one, which missed. Its 16 rates of abstraction are off threefold on average, which passed. Its 12 other rates are off twentyfold, and their changes between like cases by 106%, which missed. The worst are its only two of transition metals: Ti(NMe2)4 with NH3 is ten million times too slow, for no known reason, and Fe(CO)4 with H2, which changes spin, 20,000 times too fast. Its 20 activation energies are off by 7 kJ/mol (42%), which missed. In that order CCSD(T), which lacks that Ti case, is off by 6%, 16%, elevenfold, eightfold and 21%. Four more cases have no calculated rate. Nearly all the rates are of silanes and germanes, and none is of Mo, W, Ru, Rh or Ir, nor of an exchange between centres, a silylation, an addition to an oxo or a transfer of O.", "In 47 random cases with a rate, most of them small, a separate search from other random starts gave one over ten times higher in 1 (2%), by 300,000 times, and over ten times lower in 2.", "DFT refines only the potential's lowest saddle for a stage, unless that fails. "], "molecules": {"SiH3N(CH3)2": {"spin": "singlet", "reacting_bonds": ["Si–H 1.49 Å, order 0.95"], "charges_e": ["Si +0.34"], "dipole_D": 1.06, "symmetry_number": 1}, "CH3OH": {"spin": "singlet", "reacting_bonds": ["H–O 0.96 Å, order 0.98"], "dipole_D": 1.78, "symmetry_number": 1}, "SiH2(N(CH3)2)(OCH3)": {"spin": "singlet", "reacting_bonds": ["Si–O 1.65 Å, order 1.14"], "charges_e": ["Si +0.41"], "dipole_D": 1.98, "symmetry_number": 1}, "H2": {"spin": "singlet", "reacting_bonds": ["H–H 0.76 Å, order 1.00"], "dipole_D": 0.0, "symmetry_number": 2}}, "reaction_enthalpy_at_298_K_kJ_mol": {"ωB97M-V": -104.9, "PW6B95-D3(BJ)": -103.0, "PBE0-D3(BJ)": -96.8, "r²SCAN-D4": -108.2, "CCSD(T)": -105.1, "range": "11.4 kJ/mol, 11% of their mean size", "signs": "agree"}, "of_which_zero_point_kJ_mol": -15.4, "reaction_entropy_at_298_K_J_mol_K": -43.1, "ωB97M-V_reaction_free_energy_at_1_bar_kJ_mol": {"100 °C": -88.2, "200 °C": -83.4, "300 °C": -78.8, "400 °C": -74.4}, "paths": [{"whole_spin": "singlet", "tries": 168, "path": "The lowest found. A lower one may exist.", "stages": [{"saddle_between": "the reactants' complex and the products' complex, by descents on the potential, whose saddle is like this one", "imaginary_mode_cm-1": "1171i", "enthalpy_over_the_free_reactants_at_298_K_kJ_mol": {"ωB97M-V": 108.4, "PW6B95-D3(BJ)": 108.5, "PBE0-D3(BJ)": 101.0, "r²SCAN-D4": 94.6, "CCSD(T)": 114.6, "range": "20.0 kJ/mol, 19% of their mean size", "signs": "agree"}, "of_which_zero_point_kJ_mol": -2.4, "entropy_at_298_K_J_mol_K": -171.3, "parting": ["Si–H 1.78 Å, order 0.52", "H–O 1.12 Å, order 0.54"], "forming": ["Si–O 1.86 Å, order 0.61", "H–H 1.14 Å, order 0.37"], "other_bonds_between_the_two": ["Si–H 1.91 Å, order 0.15"], "charge_on_the_first_reactants_atoms_e": -0.11, "structure_Å": "C 0.00 0.00 0.00; H 0.01 1.09 0.19; H 0.97 -0.27 -0.47; H -0.07 -0.52 0.96; N -1.12 -0.36 -0.85; C -1.10 0.36 -2.11; H -1.97 0.09 -2.72; H -1.11 1.45 -1.94; H -0.19 0.12 -2.70; Si -2.21 -1.66 -0.56; H -1.77 -1.60 1.16; H -1.80 -3.09 -0.58; H -3.03 -1.53 -1.82; C -4.54 -0.28 0.33; H -5.41 -0.35 0.99; H -4.87 -0.21 -0.71; H -3.94 0.61 0.59; O -3.75 -1.48 0.47; H -2.90 -1.45 1.20"}]}], "rates": {"°C": [100, 200, 300, 400], "log10_rate_constant_cm3_per_molecule_and_s": {"ωB97M-V": [-30.2, -27.0, -24.9, -23.4], "PW6B95-D3(BJ)": [-30.2, -27.0, -24.9, -23.4], "PBE0-D3(BJ)": [-29.1, -26.2, -24.2, -22.8], "r²SCAN-D4": [-28.2, -25.5, -23.6, -22.3], "CCSD(T)": [-31.0, -27.7, -25.5, -23.9], "range": [2.8, 2.2, 1.9, 1.6]}, "ωB97M-V_log10_chance_per_collision": [-20.8, -17.7, -15.7, -14.2], "ωB97M-V_limited_at_300_°C_by": "a saddle", "ωB97M-V_tunnelling_factor_at_the_highest_saddle": [2.8, 1.8, 1.5, 1.3]}, "run_times": ["search over shapes, conformers and spins, with the learned potential OrbMol-v2, 4 runs (2 to 17 atoms): 12 to 55 s each on 4 vCPUs (AMD EPYC, Intel Xeon).", "ωB97X-D3(BJ) relaxations and vibrations, and single points in four functionals, in PySCF, 3 runs (2 to 13 atoms): 8 to 245 s each on 4 vCPUs (AMD EPYC).", "ωB97X-D3(BJ) relaxations and vibrations, and single points in four functionals, in PySCF (17 atoms): 350 s on 8 vCPUs (AMD EPYC).", "search for a reaction's path, with the learned potential OrbMol-v2, 2 runs (19 atoms): 581 to 603 s each on 16 vCPUs (AMD EPYC).", "ωB97X-D3(BJ) saddle search and vibrations, and single points in four functionals, in PySCF (19 atoms): 586 s on 8 vCPUs (AMD EPYC).", "CCSD(T) in a triple-zeta basis, and MP2 in that and a quadruple-zeta one, in PySCF, 2 runs (17 to 19 atoms): 1,200 to 2,033 s each on 16 vCPUs (AMD EPYC).", "CCSD(T) in a triple-zeta basis, and MP2 in that and a quadruple-zeta one, in PySCF (13 atoms): 349 s on 8 vCPUs (AMD EPYC).", "CCSD(T) in a triple-zeta basis, and MP2 in that and a quadruple-zeta one, in PySCF, 2 runs (2 to 6 atoms): 4 to 21 s each on 4 vCPUs (AMD EPYC)."]}